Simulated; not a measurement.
{"formula": "Cs3Re4O4(PO4)3", "space_group": "P-43m", "property": "magnetic ground state among collinear orders", "method": {"name": "r²SCAN", "program": "dft", "known_error": "On insulators without a U in our tests, it told rightly whether a magnet has a net moment or is an antiferromagnet in 124 of 135, missed measured ordered moments by 0.4 μB on average, and gave an order to 9 of 22 that really have none. Its competing phases and elements may have used any of our builds. Put on one zero, their energies agreed within 0.13 meV per atom in nine of ten, but about one magnetic run in fifty ended in another state."}, "notes": ["The moments are spins alone, and a site's is that within a sphere whose radius is about 0.4 of its atom's shortest bond.", "A label such as O1 counts that element's sites, in the structure's order.", "The values with spin–orbit coupling rest on a further run, with no atom moved and the spins started along c. All the others leave it out."], "caution": "Some of these results are doubtful; see the notes after them.", "values": {"magnetic_order": "ferromagnetic", "kind_of_order_is_decided_in_this_method": false, "net_moment_μB_per_formula_unit": 2.0, "magnetisation_T": 0.051, "site_moments_μB": {"Re": 0.26, "O1": 0.06}, "with_spin_orbit": {"sizes_of_spin_moments_μB": {"Re": 0.24}, "net_spin_moment_μB_per_formula_unit": 1.89}, "without_it_on_the_same_k_points": {"sizes_of_spin_moments_μB": {"Re": 0.26}, "net_spin_moment_μB_per_formula_unit": 2.0}, "list_of_orders_from_another_structure_or_filling": [{"order": "spins opposed in none of the Re–Re pairs at 2.52 Å, none at 6.13 Å and half at 6.17 Å", "energy_meV_per_magnetic_atom": 0.0}, {"order": "parallel spins", "energy_meV_per_magnetic_atom": 0}, {"order": "spins opposed in none of the Re–Re pairs at 2.52 Å, half at 6.13 Å and 3/4 at 6.17 Å", "energy_meV_per_magnetic_atom": 0.1}, {"order": "spins opposed in none of the Re–Re pairs at 2.52 Å, all at 6.13 Å and half at 6.17 Å", "energy_meV_per_magnetic_atom": 0.2}, {"order": "spins opposed in all of the Re–Re pairs at 2.52 Å, all at 6.13 Å and half at 6.17 Å", "energy_meV_per_magnetic_atom": 5.5}]}, "structure": {"cell": {"a": 7.693}, "sites": [["Cs", "3c", 0, 0.5, 0.5], ["Re", "4e", 0.1172, 0.1172, 0.1172], ["P", "3d", 0.5, 0, 0], ["O", "4e", 0.8522, 0.8522, 0.8522], ["O", "12i", 0.1173, 0.1173, 0.3864]], "relaxed_in": "r²SCAN", "starting_structure": "a guess, made by putting other elements into another crystal's structure, and relaxing or resizing it with learned potentials"}, "ground_state": {"method": "r²SCAN", "program": "dft", "energy_above_hull_meV_per_atom": 49}, "notes_on_the_results": {"notes": ["By their coarse meshes of k-points, the list's energies can be several meV off.", "The runs in the list of orders had another structure, spin state or filling of the orbitals than the ground state, so their energies don't measure the coupling of its spins.", "The magnetic order is undecided, since the lowest states are too close to rank with confidence. One of them has opposed spins and no net moment, and the values are for another.", "This is the lowest state found from 23 collinear starts. The list's distances and energies, per Re, are from rougher runs with fewer k-points, on one structure close to the final one. With the two compared states relaxed and with the full k-points, the best other state (spins opposed in none of the pairs at 2.52 Å, half at 6.13 Å and 1/4 at 6.17 Å) lies within 0.1 meV per Re of it. In the rougher runs, an opposed order at +0.2 meV per Re has a gap in r²SCAN that is 0.10 eV wider than parallel spins'. The list leaves out further states, from +5.6 up.", "Parallel spins gain 45 meV per Re on leaving the crystal's symmetry, under which the electrons share a degenerate level's orbitals equally. That comes from filling some of those orbitals rather than others, together with the distortion, and mostly from the filling if the atoms hardly move.", "A distortion to a lower symmetry strains the crystal by up to 1.0% and shifts atoms by up to 0.04 Å, which is averaged out in the structure that is given. Before that averaging, Re has 6 O at 2.03 to 2.09 Å.", "In r²SCAN, a gap as narrow as this crystal's is often half the real one, or less."]}}